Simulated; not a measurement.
{"material": "Pm-3m RuAl(100) on I4₁/a SrAu₂O₄(101)", "family": "metals on semiconductors and insulators", "design": {"substrate": "SrAu2O4", "film": "RuAl", "fit": 1}, "method": "One abrupt interface between two stoichiometric slabs in vacuum, at 0 K, with the film strained to the substrate. Indices are on the axes of each space group's standard setting. Each crystal was relaxed beforehand in r²SCAN+rVV10 in VASP. The learned potential PET-MAD ranked its faces and endings, and with D3 chose the arrangement, and but for magnetic metals and some other magnets set the film's thinning and inner displacements and each slab's far face, which DFT holds as they are. r²SCAN+rVV10 in our DFT code (PAW, 480 eV, dipole correction) relaxed up to 6 Å on each side of the interface, and the same atoms of each slab alone, for up to three pairs of endings. The values are those of the pair with the highest work of separation less the cost of its two cuts, which is the potential's less what the bare slabs gain in DFT. Band edges are those of the unstrained bulk crystals in HSE06, plus any spin–orbit shift from r²SCAN in VASP, lined up by the atoms' potentials in each slab's middle, and followed to the interface along any field there.", "check_against_measurements": {"summary": "The barriers were compared with published measurements on 249 pairs, whatever face was measured and with a pair's two barriers related by its measured gap, and were 0.45 eV off for electrons and 0.53 for holes (root mean square), with the largest misses on wide gaps. Their differences between two substrates under one metal beat predicting none, though for electrons only narrowly without the gaps of over 5 eV, but those between two metals on one substrate didn't: they were 0.44 eV off against 0.38, though 70% of those measured at 0.2 eV or more had the right sign. The works were compared with those of 62 pairs, mostly from liquid drops on ceramics or glass and then raised by 28% (the median by which the solid metals' calculated surface energies exceed their liquids' measured surface tensions), and were 0.76 J/m² too high on average, most of all on nitrides, SiC and diamond, and their differences were worse than predicting none (1.04 against 0.54 J/m²). The dipole is unchecked. Where two metals' barriers were calculated to differ by 0.65 eV or more, the measured difference was typically a third of that, so a ranking of metals is the calculation's, and may not hold in real contacts. The 25 electron barriers that were calculated at 0.6 eV or less, with 1.5 eV or more for holes, were 0.5 eV too low on average. About a fifth of the library was added after this comparison: most of its magnets, ordered alloys and semimetals, every crystal of over 24 atoms, and those with Pr, Nd or a noble gas. Eleven electron barriers with those metals, seven of them Cr's, were then 0.77 eV off, or 0.43 without Cr on BN, which was 2.2 eV too low. Three more were stopped unfinished.", "properties": {"electron barrier": {"bar": "missed, with an error in a change of substrate of 0.63 eV, against a bar of 0.40 and 1.31 for predicting no change", "least_change_taken_as_resolved": "0.65 eV"}, "hole barrier": {"bar": "missed, with an error in a change of substrate of 0.80 eV, against a bar of 0.40 and 1.71 for predicting no change", "least_change_taken_as_resolved": "0.8 eV"}}, "failed": {"a barrier's change between two metals on one substrate": "an error of 0.44 eV, against a bar of 0.40 and 0.38 for predicting no change", "work of separation": "an error in a change of 1.04 J/m², against a bar of 0.45 and 0.54 for predicting no change"}}, "known_limit": "Against measurements of liquid metals on crystals with a gap, this method's works of separation did worse than predicting no change. They are those of ideal, clean faces, and can be many times the measured ones, above all on diamond, SiC and nitrides. Our DFT code often warns that a k-mesh, which is shifted off Γ, lacks the crystal's symmetry. For 107 bulk crystals with that warning, the HSE06 gaps were within 0.1 eV of VASP's. Its effect on the slabs is untested.", "warnings": ["Nothing tests how far the two crystals would react in time, or whether this interface could be grown. Other faces, endings or oxygen contents can give very different values."], "caution": "Some of these results are doubtful; see the notes after them.", "substrate": {"formula": "SrAu2O4", "space_group": "I4_1/a", "lattice_lengths_A": [6.176, 6.176, 10.201], "face": "(101)", "cells_in_the_ending": 2, "outer_planes_before_relaxing": "Au, Sr₂O₄ at 0.8 Å, O₂ at 1.5 Å, Au₆O₄ at 2.6 Å", "on_the_relaxed_bare_face": "each element's outermost atom lies at a depth of 0.0 Å for Au, 0.2 Å for O and 0.4 Å for Sr", "hse06_gap_eV": 3.13, "r2scan_rvv10_gap_without_spin_orbit_coupling_eV": 1.93, "spin_orbit_coupling_included": true, "bare_ionisation_energy_eV": 6.17, "bare_electron_affinity_eV": 3.04}, "film": {"formula": "RuAl", "space_group": "Pm-3m", "lattice_lengths_A": [2.979, 2.979, 2.979], "face": "(100)", "cells_in_the_ending": 1, "outer_planes_before_relaxing": "Al, Ru at 1.5 Å, Al at 3.0 Å", "on_the_relaxed_bare_face": "each element's outermost atom lies at a depth of 0.0 Å for Al and 1.2 Å for Ru", "note": "The lattice lengths are the unstrained crystal's, and the bare levels the strained film's.", "bare_work_function_eV": 3.31}, "fit": "8 cells of RuAl(100) on 2 of SrAu₂O₄(101), with [01-2] along [1-1-1], in 73.6 Å² and 176 atoms; the film is strained by +3.7% and +0.1% in the plane and −1.4% along its normal", "values": {"electron_barrier_eV": 1.45, "hole_barrier_eV": 1.68, "work_of_separation_J_per_m2": 3.34, "shortest_distance_across_A": 1.72, "interface_dipole_eV": -1.17}, "standard_errors": {"work_of_separation_J_per_m2": 0.17, "electron_barrier_eV": 0.1, "hole_barrier_eV": 0.1, "interface_dipole_eV": 0.29, "shortest_distance_across_A": 0.02}, "definitions": {"electron_barrier_eV": "The substrate's conduction edge less the Fermi level.", "hole_barrier_eV": "The Fermi level less the substrate's valence edge.", "work_of_separation_J_per_m2": "The energy to part the interface into two relaxed slabs, with the film still strained.", "shortest_distance_across_A": "The shortest distance between an atom of the substrate and one of the film.", "interface_dipole_eV": "How far joining raises the film's levels against the substrate's, from where a common vacuum level puts them.", "standard_errors": "Rough allowances for tied endings, a field in a slab, charge in r²SCAN's bands or a semimetal's gap on the k-mesh. They aren't statistical, and leave out the method's own error."}, "search": ["the learned potential PET-MAD, with D3's dispersion, relaxed 32 placings of 4 pairs of endings, and has a work of separation of 3.46 J/m² for this one", "SrAu₂O₄(101) is made neutral by a partly filled outer plane, and ends, before relaxing and in 2 cells of its face, in Au, Sr₂O₄ at 0.8 Å, O₂ at 1.5 Å, Au₆O₄ at 2.6 Å", "RuAl ends, before relaxing and in one cell of its face, in Al, Ru at 1.5 Å, Al at 3.0 Å"], "other_endings": ["in the same DFT with RuAl ending in Ru, Al at 1.5 Å, Ru at 3.0 Å, which ranks 0.17 J/m² behind: electron barrier 0.85 eV, hole barrier 2.28 eV, dipole +0.60 eV and work of separation 3.11 J/m², with a bare work function of 4.49 eV for RuAl and Ru–O nearest across (its joined cell's furthest atom, of Au, moved 1.03 Å; less sure, for a field in a slab, states deep in a bare slab's gap and the start of a reaction or of mixing)", "in the same DFT with SrAu₂O₄ ending in O, Au at 0.9 Å, Sr₂O₃ at 1.7 Å, O₂ at 2.5 Å, which ranks 0.25 J/m² behind: electron barrier 1.58 eV, hole barrier 1.54 eV, dipole −1.74 eV and work of separation 3.01 J/m², with a bare ionisation energy of 6.59 eV for SrAu₂O₄ and Al–O nearest across (its joined cell's furthest atom, of O, moved 1.89 Å; less sure, for states deep in a bare slab's gap, a rearranged joined cell and the start of a reaction or of mixing)", "another pair of endings ties with the first, in this ranking or in the potential's alone, so its values could have come first"], "bonding": "shortest distance across 1.72 Å (Al–O, the film's atom first); contacts within 1.17 times their covalent radii and 0.7 Å of both atoms' shortest: Al–O 12.2 per nm² at 1.72–1.85 Å, Ru–O 1.4 per nm² at 2.30 Å, Al–Au 1.4 per nm² at 2.47 Å, Ru–Au 1.4 per nm² at 2.97 Å, Ru–Sr 1.4 per nm² at 3.78 Å", "structure": {"cell_A": [[3.088, 5.962, 0.0], [-9.263, 5.962, 0.0], [0.0, 0.0, 46.08]], "symbols": "Au Sr Sr O O O O O O O O Au Au Au Au Au Au O O O O O O O O Sr Sr Au Au Sr Sr O O O O O O O O Au Au Au Au Au Au O O O O O O O O Sr Sr Au Au Sr Sr O O O O O O O O Au Au Au Au Au Au O O O O O O O O Sr Sr Au Au Sr Sr O O O O O O O O Au Au Au Au Au Au O O O O O O O O Sr Sr Au Ru Al Ru Al Ru Al Ru Al Ru Al Ru Al Ru Al Ru Al Ru Al Ru Al Ru Al Ru Al Ru Al Ru Al Ru Al Ru Al Ru Al Ru Al Ru Al Ru Al Ru Al Ru Al Ru Al Ru Al Ru Al Ru Al Ru Al Ru Al Ru Al Ru Al Ru Al Ru Al", "substrate_atoms": 112, "positions_from_the_learned_potential_A": [[-0.2, 6.24, 6.97], [-3.06, 9.03, 7.44], [0.18, 2.86, 7.43], [-5.22, 5.34, 7.43], [1.48, 5.25, 7.17], [-1.97, 6.84, 7.63], [-7.82, 6.84, 7.75], [-2.05, 4.0, 8.21], [-5.16, 10.0, 8.23], [-1.27, 1.63, 9.08], [-4.41, 7.59, 9.12], [-7.69, 5.66, 9.28], [-3.03, 2.6, 9.26], [-4.6, 5.59, 9.23], [-1.64, 5.65, 9.28], [-6.12, 8.58, 9.26], [1.69, 5.58, 9.17], [-4.76, 3.61, 9.45], [1.42, 3.63, 9.41], [-7.07, 7.2, 10.39], [-0.94, 7.19, 10.37], [-1.34, 4.57, 10.96], [-4.43, 10.52, 10.98], [-4.0, 5.85, 11.18], [2.13, 5.84, 11.14], [-3.1, 8.29, 11.24], [0.0, 2.32, 11.23], [-3.09, 4.24, 11.91], [-6.17, 10.19, 11.89], [-6.18, 6.11, 12.56], [0.0, 6.11, 12.56], [-5.25, 8.56, 12.64], [-2.17, 2.6, 12.64], [-4.84, 3.88, 12.83], [1.34, 3.88, 12.83], [-2.17, 7.23, 13.45], [-8.34, 7.23, 13.45], [-1.34, 4.83, 14.41], [-4.43, 10.8, 14.41], [-7.72, 8.8, 14.54], [-3.09, 5.82, 14.54], [-4.63, 8.8, 14.54], [-1.54, 8.8, 14.54], [-6.18, 11.78, 14.54], [-1.54, 2.84, 14.54], [-4.84, 6.81, 14.67], [1.34, 6.81, 14.67], [2.17, 4.41, 15.63], [-4.01, 4.41, 15.63], [-1.34, 7.76, 16.25], [-7.52, 7.76, 16.25], [-4.01, 9.04, 16.44], [-0.92, 3.08, 16.44], [-6.18, 5.53, 16.52], [-0.0, 5.53, 16.52], [-3.09, 7.42, 17.18], [-0.0, 1.46, 17.18], [-6.18, 9.31, 17.84], [-3.09, 3.35, 17.84], [-8.34, 5.8, 17.92], [-2.17, 5.8, 17.92], [-4.84, 7.08, 18.12], [1.34, 7.08, 18.12], [-5.25, 4.47, 18.73], [0.92, 4.47, 18.73], [-1.34, 8.03, 19.69], [-7.52, 8.03, 19.69], [1.54, 6.04, 19.82], [-3.09, 9.02, 19.82], [-7.72, 6.04, 19.82], [-4.63, 6.04, 19.82], [-0.0, 3.06, 19.82], [-1.54, 6.04, 19.82], [-4.84, 10.0, 19.95], [-1.75, 4.04, 19.95], [-0.92, 1.64, 20.92], [-4.01, 7.61, 20.92], [-4.43, 5.0, 21.53], [1.75, 5.0, 21.53], [-7.1, 6.28, 21.72], [-0.92, 6.28, 21.72], [-6.18, 8.73, 21.8], [-3.09, 2.76, 21.8], [-6.22, 4.66, 22.48], [0.02, 4.69, 22.54], [-0.03, 0.6, 23.04], [-3.13, 6.54, 23.06], [0.92, 3.03, 23.3], [-2.18, 8.99, 23.26], [-4.9, 10.32, 23.31], [-1.5, 4.67, 23.85], [-5.38, 7.48, 24.11], [-2.03, 1.82, 23.83], [-4.51, 5.15, 24.97], [1.4, 5.14, 24.89], [-1.64, 2.8, 25.49], [-6.21, 6.13, 25.28], [1.37, 3.18, 25.23], [-4.72, 8.97, 25.31], [-0.3, 6.18, 25.17], [-4.83, 3.21, 25.18], [-7.93, 7.14, 25.31], [-2.03, 7.22, 25.31], [-1.3, 3.85, 27.26], [-7.12, 4.6, 26.57], [-3.79, 7.85, 28.0], [0.38, 1.02, 28.34], [-7.29, 9.45, 27.2], [-4.72, 3.6, 27.33], [-6.23, 11.56, 26.45], [-2.91, 5.54, 26.67], [0.29, 7.36, 27.51], [-5.82, 11.0, 39.11], [1.9, 6.53, 37.76], [-5.82, 11.0, 36.3], [1.9, 6.53, 34.83], [-5.81, 10.99, 33.37], [1.91, 6.52, 31.95], [-5.81, 10.84, 30.5], [1.96, 6.48, 29.24], [0.36, 2.06, 39.11], [-1.19, 3.55, 37.76], [0.36, 2.06, 36.3], [-1.19, 3.55, 34.83], [0.35, 2.05, 33.38], [-1.2, 3.55, 31.92], [0.35, 2.06, 30.45], [-1.19, 3.61, 28.97], [0.36, 5.04, 39.11], [-1.19, 6.53, 37.76], [0.36, 5.04, 36.3], [-1.19, 6.53, 34.83], [0.34, 5.05, 33.39], [-1.19, 6.56, 31.94], [0.38, 5.0, 30.46], [-1.15, 6.5, 29.28], [-2.73, 2.06, 39.11], [-4.27, 3.55, 37.76], [-2.73, 2.06, 36.3], [-4.28, 3.55, 34.83], [-2.73, 2.06, 33.36], [-4.27, 3.55, 31.9], [-2.67, 2.07, 30.38], [-4.13, 3.54, 29.05], [-2.73, 5.04, 39.11], [-4.27, 6.53, 37.76], [-2.73, 5.04, 36.3], [-4.28, 6.53, 34.83], [-2.74, 5.04, 33.37], [-4.29, 6.53, 31.91], [-2.75, 5.08, 30.39], [-4.37, 6.69, 29.21], [-2.73, 8.02, 39.11], [-4.27, 9.51, 37.76], [-2.73, 8.02, 36.3], [-4.28, 9.51, 34.83], [-2.72, 8.02, 33.37], [-4.2, 9.5, 31.93], [-2.72, 8.06, 30.43], [-3.38, 9.6, 27.95], [-5.82, 5.04, 39.11], [-7.36, 6.53, 37.76], [-5.82, 5.04, 36.3], [-7.36, 6.53, 34.83], [-5.81, 5.05, 33.36], [-7.35, 6.51, 31.92], [-5.85, 4.99, 30.26], [-7.37, 6.51, 29.17], [-5.82, 8.02, 39.11], [-7.36, 9.51, 37.76], [-5.82, 8.02, 36.3], [-7.36, 9.51, 34.83], [-5.82, 8.01, 33.37], [-7.42, 9.5, 31.98], [-5.9, 8.1, 30.49], [1.81, 3.52, 28.92]], "relaxed_positions_A": [[-0.2, 6.24, 6.97], [-3.06, 9.03, 7.44], [0.18, 2.86, 7.43], [-5.22, 5.34, 7.43], [1.48, 5.25, 7.17], [-1.97, 6.84, 7.63], [-7.82, 6.84, 7.75], [-2.05, 4.0, 8.21], [-5.16, 10.0, 8.23], [-1.27, 1.63, 9.08], [-4.41, 7.59, 9.12], [-7.69, 5.66, 9.28], [-3.03, 2.6, 9.26], [-4.6, 5.59, 9.23], [-1.64, 5.65, 9.28], [-6.12, 8.58, 9.26], [1.69, 5.58, 9.17], [-4.76, 3.61, 9.45], [1.42, 3.63, 9.41], [-7.07, 7.2, 10.39], [-0.94, 7.19, 10.37], [-1.34, 4.57, 10.96], [-4.43, 10.52, 10.98], [-4.0, 5.85, 11.18], [2.13, 5.84, 11.14], [-3.1, 8.29, 11.24], [0.0, 2.32, 11.23], [-3.09, 4.24, 11.91], [-6.17, 10.19, 11.89], [-6.18, 6.11, 12.56], [0.0, 6.11, 12.56], [-5.25, 8.56, 12.64], [-2.17, 2.6, 12.64], [-4.84, 3.88, 12.83], [1.34, 3.88, 12.83], [-2.17, 7.23, 13.45], [-8.34, 7.23, 13.45], [-1.34, 4.83, 14.41], [-4.43, 10.8, 14.41], [-7.72, 8.8, 14.54], [-3.09, 5.82, 14.54], [-4.63, 8.8, 14.54], [-1.54, 8.8, 14.54], [-6.18, 11.78, 14.54], [-1.54, 2.84, 14.54], [-4.84, 6.81, 14.67], [1.34, 6.81, 14.67], [2.17, 4.41, 15.63], [-4.01, 4.41, 15.63], [-1.34, 7.76, 16.25], [-7.52, 7.76, 16.25], [-4.01, 9.04, 16.44], [-0.92, 3.08, 16.44], [-6.18, 5.53, 16.52], [0.0, 5.53, 16.52], [-3.09, 7.42, 17.18], [0.0, 1.46, 17.18], [-6.18, 9.31, 17.84], [-3.09, 3.35, 17.84], [-8.34, 5.8, 17.92], [-2.17, 5.8, 17.92], [-4.84, 7.08, 18.12], [1.34, 7.08, 18.12], [-5.25, 4.47, 18.73], [0.92, 4.47, 18.73], [-1.34, 8.03, 19.69], [-7.52, 8.03, 19.69], [1.54, 6.04, 19.82], [-3.09, 9.02, 19.82], [-7.72, 6.04, 19.82], [-4.63, 6.04, 19.82], [0.0, 3.06, 19.82], [-1.54, 6.04, 19.82], [-4.84, 10.0, 19.95], [-1.75, 4.04, 19.95], [-0.92, 1.64, 20.92], [-4.01, 7.61, 20.92], [-4.43, 5.0, 21.53], [1.75, 5.0, 21.53], [-7.1, 6.28, 21.72], [-0.92, 6.28, 21.72], [-6.18, 8.73, 21.8], [-3.09, 2.76, 21.8], [-6.21, 4.66, 22.47], [0.02, 4.7, 22.53], [-0.02, 0.61, 23.02], [-3.13, 6.55, 23.04], [0.94, 3.04, 23.29], [-2.17, 8.99, 23.23], [-4.88, 10.33, 23.33], [-1.5, 4.67, 23.84], [-5.37, 7.5, 24.11], [-2.02, 1.83, 23.86], [-4.5, 5.15, 24.93], [1.42, 5.16, 24.89], [-1.63, 2.85, 25.49], [-6.21, 6.14, 25.24], [1.38, 3.21, 25.22], [-4.72, 9.0, 25.28], [-0.29, 6.18, 25.15], [-4.81, 3.21, 25.16], [-7.92, 7.16, 25.3], [-2.0, 7.22, 25.28], [-1.33, 3.91, 27.24], [-7.13, 4.61, 26.53], [-3.74, 7.85, 28.05], [0.36, 1.07, 28.37], [-7.29, 9.48, 27.18], [-4.7, 3.6, 27.3], [-6.22, 11.61, 26.44], [-2.96, 5.6, 26.65], [0.3, 7.38, 27.47], [-5.83, 11.01, 39.1], [1.89, 6.54, 37.75], [-5.83, 11.01, 36.3], [1.89, 6.53, 34.82], [-5.82, 11.0, 33.39], [1.91, 6.53, 31.94], [-5.82, 10.84, 30.51], [1.93, 6.47, 29.24], [0.35, 2.06, 39.1], [-1.19, 3.55, 37.75], [0.35, 2.06, 36.3], [-1.2, 3.55, 34.82], [0.34, 2.05, 33.38], [-1.21, 3.55, 31.92], [0.34, 2.08, 30.43], [-1.2, 3.63, 28.94], [0.35, 5.05, 39.1], [-1.19, 6.54, 37.75], [0.35, 5.04, 36.3], [-1.2, 6.53, 34.82], [0.33, 5.06, 33.41], [-1.2, 6.56, 31.92], [0.38, 4.99, 30.47], [-1.14, 6.49, 29.26], [-2.74, 2.06, 39.1], [-4.28, 3.55, 37.75], [-2.74, 2.06, 36.3], [-4.28, 3.55, 34.82], [-2.74, 2.06, 33.38], [-4.28, 3.56, 31.9], [-2.68, 2.08, 30.36], [-4.12, 3.56, 29.01], [-2.74, 5.05, 39.1], [-4.28, 6.54, 37.75], [-2.74, 5.04, 36.3], [-4.28, 6.53, 34.82], [-2.74, 5.05, 33.38], [-4.3, 6.54, 31.89], [-2.75, 5.08, 30.38], [-4.39, 6.68, 29.22], [-2.74, 8.03, 39.1], [-4.28, 9.52, 37.75], [-2.74, 8.03, 36.3], [-4.28, 9.52, 34.82], [-2.73, 8.02, 33.37], [-4.21, 9.51, 31.96], [-2.72, 8.09, 30.42], [-3.37, 9.6, 27.89], [-5.83, 5.05, 39.1], [-7.37, 6.54, 37.75], [-5.83, 5.04, 36.3], [-7.37, 6.53, 34.82], [-5.81, 5.06, 33.37], [-7.37, 6.52, 31.91], [-5.87, 4.98, 30.24], [-7.36, 6.52, 29.16], [-5.83, 8.03, 39.1], [-7.37, 9.52, 37.75], [-5.83, 8.03, 36.3], [-7.37, 9.52, 34.82], [-5.83, 8.01, 33.38], [-7.43, 9.5, 32.0], [-5.91, 8.15, 30.48], [1.83, 3.54, 28.9]], "largest_force_eV_per_A": 0.022}, "notes_on_the_results": {"warnings": ["The slab of SrAu₂O₄ carries a field, by which its levels are put 0.45 eV lower at the interface than in its middle. The values are less sure for that.", "Alone, the slab of SrAu₂O₄ has states deep in its gap, as a face that isn't fully reconstructed does. Its bare levels, the dipole and the work may therefore be far from a real surface's, and so may the line-up where the crystals hardly bond.", "The joined cell has rearranged, moving an atom of O in SrAu₂O₄ by 2.6 Å and an atom of Al in RuAl by 1.4 Å, and another search could end elsewhere.", "The crystals have begun to react or mix, and the values include that. These atoms have lost at least half of their shortest bonds to their own crystal, and are bonded to the other: 4 O of SrAu₂O₄ (from Au to Al) and 1 Au of SrAu₂O₄ (from O to Al)."]}, "run_times": ["structure search with the learned potential PET-MAD and D3 (176 atoms): 439 s on 16 vCPUs (AMD EPYC).", "r²SCAN+rVV10 potentials and edges of a bulk crystal in our DFT code (14 atoms): 7 s on 16 vCPUs (AMD EPYC).", "HSE06 band edges of a bulk crystal in our DFT code (14 atoms): 14 s on 16 vCPUs (AMD EPYC).", "r²SCAN+rVV10 relaxation of a slab in our DFT code, 7 runs (64 to 176 atoms): 61 to 1,178 s each on 16 vCPUs (AMD EPYC, Intel Xeon).", "r²SCAN+rVV10 single point of a slab in our DFT code, 3 runs (176 atoms): 412 to 565 s each on 60 vCPUs (AMD EPYC, Intel Xeon).", "r²SCAN+rVV10 single point of a slab in our DFT code, 4 runs (64 to 112 atoms): 77 to 314 s each on 16 vCPUs (AMD EPYC)."]}